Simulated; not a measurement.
{"material": "R-3c Al₂O₃(0001) on R-3m RbNdS₂(0001)", "family": "junctions of semiconductors and insulators", "design": {"substrate": "RbNdS2", "film": "Al2O3", "fit": 1}, "method": "One abrupt interface between two stoichiometric slabs in vacuum, at 0 K, with the film strained to the substrate. Indices are on the axes of each space group's standard setting. Each crystal was relaxed beforehand in r²SCAN+rVV10 in VASP. The learned potential PET-MAD ranked its faces and endings, and with D3 chose the arrangement, and but for magnetic metals and some other magnets set the film's thinning and inner displacements and each slab's far face, which DFT holds as they are. r²SCAN+rVV10 in our DFT code (PAW, 480 eV, dipole correction) relaxed up to 6 Å on each side of the interface, and the same atoms of each slab alone, for up to three pairs of endings. The values are those of the pair with the highest work of separation less the cost of its two cuts, which is the potential's less what the bare slabs gain in DFT. Band edges are those of the unstrained bulk crystals in HSE06, plus any spin–orbit shift from r²SCAN in VASP, lined up by the atoms' potentials in each slab's middle, and followed to the interface along any field there.", "check_against_measurements": {"summary": "The valence offsets were compared with published measurements on 103 pairs, whatever face was measured, and the conduction offsets on 40, many of them derived from measured gaps. They were 0.91 and 0.93 eV off (root mean square). Half of the valence offsets were within 0.38 eV, but 19 missed by over 1 eV, and the worst by 3.9 eV. Sorted afterwards, those with a face that is said to be made neutral by a partly filled plane, or with a warning of a field, did no better than predicting no change, and those with a gap of over 6 eV were about 1.2 eV off. The work and the dipole are unchecked. About a fifth of the library was added after this comparison: most of its magnets, ordered alloys and semimetals, every crystal of over 24 atoms, and those with Pr, Nd or a noble gas.", "properties": {"valence offset": {"bar": "missed, with a mean error in a change of 0.92 eV, against a bar of 0.35 and 1.76 for predicting no change", "least_change_taken_as_resolved": "0.95 eV"}, "conduction offset": {"bar": "missed, with a mean error in a change of 0.70 eV, against a bar of 0.35 and 1.42 for predicting no change", "least_change_taken_as_resolved": "0.95 eV"}}}, "known_limit": "Our DFT code often warns that a k-mesh, which is shifted off Γ, lacks the crystal's symmetry. For 107 bulk crystals with that warning, the HSE06 gaps were within 0.1 eV of VASP's. Its effect on the slabs is untested.", "warnings": ["The 4f electrons of Nd are held in the core, as for a trivalent atom, by pslibrary's PAW files with an added f projector that was set by agreement with VASP.", "In real RbNdS₂, 4f levels can lie inside this gap, which may then be narrower, and neither code has them.", "Nothing tests how far the two crystals would react in time, or whether this interface could be grown. Other faces, endings or oxygen contents can give very different values."], "caution": "Some of these results are doubtful; see the notes after them.", "substrate": {"formula": "RbNdS2", "space_group": "R-3m", "lattice_lengths_A": [4.196, 4.196, 22.913], "face": "(0001)", "cells_in_the_ending": 2, "outer_planes_before_relaxing": "Rb, S₂ at 2.3 Å", "on_the_relaxed_bare_face": "each element's outermost atom lies at a depth of 0.0 Å for Rb, 1.9 Å for S and 3.5 Å for Nd", "hse06_gap_eV": 3.08, "r2scan_rvv10_gap_without_spin_orbit_coupling_eV": 2.53, "spin_orbit_coupling_included": true, "bare_ionisation_energy_eV": 2.46, "bare_electron_affinity_eV": -0.62}, "film": {"formula": "Al2O3", "space_group": "R-3c", "lattice_lengths_A": [4.749, 4.749, 12.952], "face": "(0001)", "cells_in_the_ending": 1, "outer_planes_before_relaxing": "Al, O₃ at 0.8 Å, Al at 1.7 Å, Al at 2.2 Å", "on_the_relaxed_bare_face": "each element's outermost atom lies at a depth of 0.0 Å for Al and 0.1 Å for O", "note": "The lattice lengths are the unstrained crystal's, and the bare levels the strained film's.", "hse06_gap_eV": 8.2, "r2scan_rvv10_gap_without_spin_orbit_coupling_eV": 7.18, "spin_orbit_coupling_included": false, "bare_ionisation_energy_eV": 8.0, "bare_electron_affinity_eV": -0.19}, "fit": "3 cells of Al₂O₃(0001) on 4 of RbNdS₂(0001), with [1-100] along [1-210], in 61.0 Å² and 168 atoms; the film is strained by +2.0% and +2.0% in the plane and −0.9% along its normal", "values": {"valence_offset_eV": -2.67, "conduction_offset_eV": 2.45, "work_of_separation_J_per_m2": 0.46, "shortest_distance_across_A": 2.47, "interface_dipole_eV": 2.88, "alignment": "straddling (type I), with the lower conduction edge in RbNdS₂ and the higher valence edge in RbNdS₂"}, "standard_errors": {}, "definitions": {"valence_offset_eV": "The film's valence edge less the substrate's.", "conduction_offset_eV": "The film's conduction edge less the substrate's.", "work_of_separation_J_per_m2": "The energy to part the interface into two relaxed slabs, with the film still strained.", "shortest_distance_across_A": "The shortest distance between an atom of the substrate and one of the film.", "interface_dipole_eV": "How far joining raises the film's levels against the substrate's, from where a common vacuum level puts them."}, "search": ["the learned potential PET-MAD, with D3's dispersion, relaxed 32 placings, and has a work of separation of 0.47 J/m² for this one", "RbNdS₂(0001) is made neutral by a partly filled outer plane, and ends, before relaxing and in 2 cells of its face, in Rb, S₂ at 2.3 Å", "Al₂O₃ ends, before relaxing and in one cell of its face, in Al, O₃ at 0.8 Å, Al at 1.7 Å, Al at 2.2 Å", "the potential has no spin, and was given La in place of Nd"], "other_endings": [], "bonding": "shortest distance across 2.47 Å (Al–S, the film's atom first); contacts within 1.17 times their covalent radii and 0.7 Å of both atoms' shortest: Al–S 1.6 per nm² at 2.47 Å, O–Rb 11.5 per nm² at 2.63–3.32 Å, Al–Rb 3.3 per nm² at 3.31–3.34 Å", "structure": {"cell_A": [[-8.392, 0.0, 0.0], [4.196, -7.267, 0.0], [0.0, 0.0, 53.76]], "symbols": "Rb S S Nd Nd S S Rb Rb S S Nd Nd S S Rb Rb S S Nd Nd S S Rb Rb S S Nd Nd S S Rb Rb S S Nd Nd S S Rb Rb S S Nd Nd S S Rb Al O O O Al Al O O O Al Al O O O Al Al O O O Al Al O O O Al Al O O O Al Al O O O Al Al O O O Al Al O O O Al Al O O O Al Al O O O Al Al O O O Al Al O O O Al Al O O O Al Al O O O Al Al O O O Al Al O O O Al Al O O O Al Al O O O Al Al O O O Al Al O O O Al Al O O O Al Al O O O Al Al O O O Al", "substrate_atoms": 48, "positions_from_the_learned_potential_A": [[-2.13, -3.65, 6.92], [-4.18, -4.83, 8.96], [-2.13, -1.22, 8.91], [0.01, -2.41, 10.46], [-4.22, -2.43, 10.53], [-2.08, -3.62, 12.07], [2.07, -3.64, 12.07], [-2.1, -1.21, 14.33], [-4.2, -4.84, 14.33], [-4.2, -2.42, 16.62], [-0.0, -2.42, 16.62], [-6.29, -3.63, 18.15], [-2.1, -3.63, 18.15], [-2.1, -1.21, 19.67], [-4.2, -4.84, 19.67], [0.0, -2.42, 21.97], [-4.2, -2.42, 21.97], [-2.1, -3.65, 24.18], [-4.17, -7.25, 24.15], [-4.21, -4.87, 25.8], [-2.07, -1.2, 25.7], [0.01, -2.42, 27.27], [-4.19, -2.42, 27.2], [-2.11, -3.44, 29.27], [-4.23, -0.02, 6.92], [-6.28, -1.2, 8.96], [-0.03, -4.86, 8.91], [2.11, -6.05, 10.46], [-2.12, -6.06, 10.53], [0.02, -7.25, 12.07], [-0.02, -0.01, 12.07], [0.0, -4.84, 14.33], [-6.29, -1.21, 14.33], [-2.1, -6.06, 16.62], [2.1, -6.06, 16.62], [-8.39, -0.0, 18.15], [-4.2, -0.0, 18.15], [0.0, -4.84, 19.67], [-6.29, -1.21, 19.67], [2.1, -6.06, 21.97], [-2.1, -6.06, 21.97], [-0.02, -7.26, 24.17], [2.1, -3.63, 24.19], [-6.31, -1.21, 25.79], [0.01, -4.84, 25.78], [2.09, -6.05, 27.28], [-2.12, -6.06, 27.45], [-4.1, -0.15, 29.27], [-2.73, -6.33, 46.84], [-6.97, -0.76, 46.69], [-1.24, -5.52, 46.69], [-4.18, -0.61, 46.69], [-5.53, -1.49, 45.85], [-4.13, -3.91, 45.57], [-6.83, -2.25, 44.58], [-4.22, -2.24, 44.58], [-1.34, -7.25, 44.58], [-2.73, -6.33, 43.71], [-5.53, -1.49, 43.24], [-1.45, -5.6, 42.41], [-4.01, -5.59, 42.41], [-6.93, -0.55, 42.41], [0.07, -6.33, 41.6], [-2.73, -6.33, 41.09], [-1.22, -7.07, 40.27], [-2.85, -4.65, 40.27], [-4.13, -2.43, 40.27], [-5.53, -1.49, 39.46], [0.07, -1.49, 38.95], [-4.25, -0.75, 38.13], [-6.81, -0.75, 38.13], [-5.53, -2.97, 38.13], [-2.73, -6.33, 37.32], [-5.53, -1.49, 36.81], [-4.01, -7.07, 35.99], [-1.45, -7.07, 35.99], [-2.73, -4.86, 35.99], [0.06, -6.31, 35.19], [-2.74, -6.34, 34.69], [-7.05, -0.74, 33.82], [-1.22, -5.59, 33.83], [-4.07, -0.63, 33.77], [-5.54, -1.52, 32.8], [0.08, -1.51, 32.53], [-6.89, -2.23, 31.67], [-4.19, -2.28, 31.72], [-1.3, -7.2, 31.72], [-2.76, -6.35, 31.46], [-2.73, -1.49, 46.84], [-2.77, -3.19, 46.69], [-1.24, -0.68, 46.69], [0.01, -3.03, 46.69], [-1.33, -3.91, 45.85], [0.07, -6.33, 45.57], [-2.63, -4.67, 44.58], [-0.03, -4.66, 44.58], [-1.34, -2.41, 44.58], [-2.73, -1.49, 43.71], [-1.33, -3.91, 43.24], [-1.45, -0.75, 42.41], [-4.01, -0.75, 42.41], [-2.73, -2.97, 42.41], [0.07, -1.49, 41.6], [-2.73, -1.49, 41.09], [-1.22, -2.23, 40.27], [1.34, -7.07, 40.27], [0.07, -4.86, 40.27], [-1.33, -3.91, 39.46], [-4.13, -3.91, 38.95], [-0.05, -3.17, 38.13], [-2.61, -3.17, 38.13], [-1.33, -5.39, 38.13], [-2.73, -1.49, 37.32], [-1.33, -3.91, 36.81], [-4.01, -2.23, 35.99], [-1.45, -2.23, 35.99], [-2.73, -0.01, 35.99], [0.09, -1.51, 35.18], [-2.74, -1.49, 34.81], [-2.8, -3.08, 33.77], [-1.34, -0.77, 33.75], [0.08, -2.99, 33.83], [-1.3, -3.92, 32.82], [-4.14, -3.91, 32.54], [-2.69, -4.66, 31.72], [-0.01, -4.72, 31.66], [-1.29, -2.38, 31.74], [-2.71, -1.48, 32.24], [1.46, -3.91, 46.84], [1.42, -5.61, 46.69], [-5.44, -3.1, 46.69], [-4.18, -5.45, 46.69], [2.86, -6.33, 45.85], [0.07, -1.49, 45.57], [1.56, -7.09, 44.58], [-4.22, -7.08, 44.58], [-5.54, -4.83, 44.58], [1.46, -3.91, 43.71], [2.86, -6.34, 43.24], [-5.65, -3.17, 42.41], [0.18, -3.17, 42.41], [1.46, -5.39, 42.41], [-4.13, -3.91, 41.6], [1.46, -3.91, 41.09], [-5.41, -4.65, 40.27], [-7.05, -2.23, 40.27], [-8.33, -0.01, 40.27], [2.86, -6.33, 39.46], [0.07, -6.34, 38.95], [-4.25, -5.6, 38.13], [1.58, -5.59, 38.13], [-1.33, -0.55, 38.13], [1.46, -3.91, 37.32], [2.86, -6.33, 36.81], [0.18, -4.65, 35.99], [-5.65, -4.65, 35.99], [-6.93, -2.43, 35.99], [-4.15, -3.93, 35.18], [1.47, -3.91, 34.69], [1.36, -5.57, 33.83], [-5.43, -3.17, 33.83], [-4.13, -5.39, 33.83], [2.84, -6.3, 32.79], [0.07, -6.31, 32.56], [1.49, -7.06, 31.73], [-4.23, -7.15, 31.73], [-5.48, -4.78, 31.68], [1.47, -3.91, 31.41]], "relaxed_positions_A": [[-2.13, -3.65, 6.92], [-4.18, -4.83, 8.96], [-2.13, -1.22, 8.91], [0.01, -2.41, 10.46], [-4.22, -2.43, 10.53], [-2.08, -3.62, 12.07], [2.07, -3.64, 12.07], [-2.1, -1.21, 14.33], [-4.2, -4.84, 14.33], [-4.2, -2.42, 16.62], [0.0, -2.42, 16.62], [-6.29, -3.63, 18.15], [-2.1, -3.63, 18.15], [-2.1, -1.21, 19.67], [-4.2, -4.84, 19.67], [0.0, -2.42, 21.97], [-4.2, -2.42, 21.97], [-2.15, -3.76, 24.27], [-4.14, -7.24, 24.27], [-4.22, -4.92, 25.97], [-2.1, -1.23, 25.64], [-0.02, -2.47, 27.12], [-4.2, -2.44, 27.13], [-2.06, -3.25, 29.19], [-4.23, -0.02, 6.92], [-6.28, -1.2, 8.96], [-0.03, -4.86, 8.91], [2.11, -6.05, 10.46], [-2.12, -6.06, 10.53], [0.02, -7.25, 12.07], [-0.02, -0.01, 12.07], [0.0, -4.84, 14.33], [-6.29, -1.21, 14.33], [-2.1, -6.06, 16.62], [2.1, -6.06, 16.62], [-8.39, 0.0, 18.15], [-4.2, 0.0, 18.15], [0.0, -4.84, 19.67], [-6.29, -1.21, 19.67], [2.1, -6.06, 21.97], [-2.1, -6.06, 21.97], [-0.1, -7.26, 24.24], [2.16, -3.62, 24.28], [-6.33, -1.24, 25.87], [0.13, -4.79, 25.66], [2.01, -6.11, 27.15], [-2.57, -6.24, 28.25], [-4.0, -0.2, 29.19], [-2.67, -6.25, 46.56], [-6.91, -0.68, 46.41], [-1.18, -5.44, 46.41], [-4.12, -0.52, 46.41], [-5.47, -1.41, 45.56], [-4.07, -3.83, 45.29], [-6.77, -2.16, 44.29], [-4.16, -2.15, 44.29], [-1.28, -7.17, 44.29], [-2.67, -6.25, 43.42], [-5.47, -1.41, 42.96], [-1.39, -5.51, 42.13], [-3.95, -5.51, 42.13], [-6.87, -0.46, 42.13], [0.13, -6.25, 41.31], [-2.67, -6.25, 40.81], [-1.15, -6.99, 39.99], [-2.79, -4.57, 39.99], [-4.07, -2.35, 39.99], [-5.47, -1.41, 39.17], [0.13, -1.41, 38.67], [-4.19, -0.67, 37.85], [-6.75, -0.67, 37.85], [-5.47, -2.89, 37.85], [-2.67, -6.25, 37.03], [-5.47, -1.41, 36.53], [-3.95, -6.99, 35.71], [-1.39, -6.99, 35.71], [-2.67, -4.77, 35.71], [0.13, -6.22, 34.87], [-2.68, -6.25, 34.35], [-7.0, -0.68, 33.56], [-1.14, -5.51, 33.56], [-4.01, -0.55, 33.49], [-5.49, -1.41, 32.48], [0.16, -1.38, 32.21], [-6.82, -2.14, 31.38], [-4.11, -2.2, 31.44], [-1.29, -7.1, 31.43], [-2.71, -6.28, 30.71], [-2.67, -1.4, 46.56], [-2.71, -3.1, 46.41], [-1.18, -0.59, 46.41], [0.08, -2.94, 46.41], [-1.27, -3.83, 45.56], [0.13, -6.25, 45.29], [-2.57, -4.59, 44.29], [0.03, -4.57, 44.29], [-1.28, -2.32, 44.29], [-2.67, -1.41, 43.42], [-1.27, -3.83, 42.96], [-1.39, -0.67, 42.13], [-3.95, -0.67, 42.13], [-2.67, -2.89, 42.13], [0.13, -1.41, 41.31], [-2.67, -1.41, 40.81], [-1.15, -2.14, 39.99], [1.41, -6.99, 39.99], [0.13, -4.77, 39.99], [-1.27, -3.83, 39.17], [-4.07, -3.83, 38.67], [0.01, -3.09, 37.85], [-2.55, -3.09, 37.85], [-1.27, -5.31, 37.85], [-2.67, -1.41, 37.03], [-1.27, -3.83, 36.53], [-3.95, -2.14, 35.71], [-1.39, -2.15, 35.71], [-2.67, 0.07, 35.71], [0.16, -1.42, 34.86], [-2.67, -1.41, 34.53], [-2.75, -3.0, 33.5], [-1.27, -0.68, 33.49], [0.14, -2.91, 33.54], [-1.26, -3.86, 32.52], [-4.06, -3.85, 32.22], [-2.62, -4.64, 31.43], [0.04, -4.64, 31.36], [-1.23, -2.28, 31.49], [-2.65, -1.39, 32.01], [1.53, -3.83, 46.56], [1.48, -5.52, 46.41], [-5.38, -3.01, 46.41], [-4.12, -5.37, 46.41], [2.92, -6.25, 45.56], [0.13, -1.41, 45.29], [1.63, -7.01, 44.29], [-4.16, -7.0, 44.29], [-5.47, -4.75, 44.29], [1.53, -3.83, 43.42], [2.92, -6.25, 42.96], [-5.59, -3.09, 42.13], [0.25, -3.09, 42.13], [1.53, -5.31, 42.13], [-4.07, -3.83, 41.31], [1.53, -3.83, 40.81], [-5.35, -4.57, 39.99], [-6.98, -2.15, 39.99], [-8.26, 0.07, 39.99], [2.92, -6.25, 39.17], [0.13, -6.25, 38.67], [-4.19, -5.51, 37.85], [1.64, -5.51, 37.85], [-1.27, -0.46, 37.85], [1.53, -3.83, 37.03], [2.92, -6.25, 36.53], [0.24, -4.57, 35.71], [-5.59, -4.57, 35.71], [-6.87, -2.35, 35.71], [-4.1, -3.85, 34.86], [1.53, -3.83, 34.39], [1.42, -5.48, 33.54], [-5.37, -3.08, 33.53], [-4.08, -5.29, 33.56], [2.94, -6.22, 32.47], [0.09, -6.23, 32.26], [1.55, -6.99, 31.47], [-4.13, -7.04, 31.42], [-5.41, -4.7, 31.37], [1.53, -3.83, 31.21]], "largest_force_eV_per_A": 0.037}, "notes_on_the_results": {"warnings": ["RbNdS₂'s bare levels, and so the dipole, are those of its partly filled plane, and may be far from a real surface's. So may the line-up, where the crystals hardly bond.", "The joined cell has rearranged, moving an atom of Al in Al₂O₃ by 1.4 Å, and another search could end elsewhere."]}, "run_times": ["structure search with the learned potential PET-MAD and D3 (168 atoms): 416 s on 16 vCPUs (AMD EPYC).", "r²SCAN+rVV10 potentials and edges of a bulk crystal in our DFT code, 2 runs (4 to 10 atoms): 6 to 8 s each on 16 vCPUs (AMD EPYC).", "HSE06 band edges of a bulk crystal in our DFT code (4 atoms): 14 s on 16 vCPUs (AMD EPYC).", "HSE06 band edges of a bulk crystal in our DFT code (10 atoms): 20 s on 16 vCPUs (Intel Xeon).", "r²SCAN+rVV10 relaxation of a slab in our DFT code, 4 runs (48 to 168 atoms): 42 to 835 s each on 16 vCPUs (AMD EPYC, Intel Xeon).", "r²SCAN+rVV10 single point of a slab in our DFT code, 3 runs (48 to 168 atoms): 32 to 196 s each on 16 vCPUs (AMD EPYC, Intel Xeon)."]}